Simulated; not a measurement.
{"series": "Adsorption of compounds of Zn on amorphous InGaZnO₄ with 6.9 OH per nm²", "what_changes": "the ligands", "about": "These values are gathered from the members' own records, and the series may have further members that aren't given here. A pair of members is compared in the methods that have both. The methods disagree on it if two put it in opposite orders, each by more than any stated margin, and it's otherwise too close to tell if one is within that margin. Signs are counted likewise. A percentage is null where the mean size is within the margin. Agreement between methods doesn't show that they're right.", "quantities": [{"quantity": "adsorption energy, in eV", "methods_and_checks": ["Plane-wave PAW DFT, with one adsorbate in a periodic slab's cell. A learned potential proposed the poses, r²SCAN+rVV10 relaxed the best, and the other functionals took its lowest structure, which they relaxed again on metals and left as it was elsewhere, so another form may be lower in them. Each value is for the lowest structure found in which the adsorbate stays whole, counted from the clean slab and the free adsorbate, and is negative for binding. A member that reacted in every start, or in effect in its lowest structure, is missing. Reactions weren't searched for and no barrier was calculated, so a member with no remark on a lower product may be only metastable too. Members can also differ in their cell, as each one's coverage shows, and unlike surfaces in their slab's thickness and in how fully they're ended."], "members": [{"member": "ZnCl2", "note": "0.9 per nm²; Zn bonded to the surface's O at 1.93 Å, hydrogen-bonded, with 3 Zn–O bonds of the slab opened, reaching below the outermost atoms; counted from a metastable form of the clean slab; its class is unchecked against measurements", "r²SCAN+rVV10": -2.22, "rev-vdW-DF2": -1.78, "RPBE-D3": -1.73, "HSE06-D3": -2.25, "ωB97M-V": -2.13}, {"member": "ZnMe2", "note": "0.9 per nm²; Zn bonded to the surface's O at 2.12 Å; counted from a metastable form of the clean slab; its class is unchecked against measurements", "r²SCAN+rVV10": -1.02, "rev-vdW-DF2": -0.7, "RPBE-D3": -0.76, "HSE06-D3": -0.98, "ωB97M-V": -0.95}, {"member": "ZnEt2", "note": "0.4 per nm²; Zn bonded to the surface's O at 2.13 Å; counted from a metastable form of the clean slab; its class is unchecked against measurements", "r²SCAN+rVV10": -1.29, "rev-vdW-DF2": -0.91, "RPBE-D3": -1.01, "HSE06-D3": -1.25, "ωB97M-V": -1.26}], "agreement": {"margin": 0.05, "all methods": {"on_each_member's_sign": {"agree": 3, "disagree": 0}, "on_each_pair's_order": {"agree": 3, "disagree": 0}}, "rev-vdW-DF2 against r²SCAN+rVV10": {"on_each_member's_sign": {"agree": 3, "disagree": 0}, "on_each_pair's_order": {"agree": 3, "disagree": 0}, "mean_difference": 0.38, "mean_absolute_difference_as_percent_of_the_mean_size": 25.2, "mean_absolute_difference_in_changes_between_members_as_percent_of_their_mean_size": 10.0}, "RPBE-D3 against r²SCAN+rVV10": {"on_each_member's_sign": {"agree": 3, "disagree": 0}, "on_each_pair's_order": {"agree": 3, "disagree": 0}, "mean_difference": 0.343, "mean_absolute_difference_as_percent_of_the_mean_size": 22.7, "mean_absolute_difference_in_changes_between_members_as_percent_of_their_mean_size": 19.2}, "HSE06-D3 against r²SCAN+rVV10": {"on_each_member's_sign": {"agree": 3, "disagree": 0}, "on_each_pair's_order": {"agree": 3, "disagree": 0}, "mean_difference": 0.0167, "mean_absolute_difference_as_percent_of_the_mean_size": 2.4, "mean_absolute_difference_in_changes_between_members_as_percent_of_their_mean_size": 5.8}, "ωB97M-V against r²SCAN+rVV10": {"on_each_member's_sign": {"agree": 3, "disagree": 0}, "on_each_pair's_order": {"agree": 3, "disagree": 0}, "mean_difference": 0.0633, "mean_absolute_difference_as_percent_of_the_mean_size": 4.2, "mean_absolute_difference_in_changes_between_members_as_percent_of_their_mean_size": 5.0}}}]}